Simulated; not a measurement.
{"material": "I-42d ZnCN₂(110) on Cmcm BaPdS₂(110)", "family": "junctions of semiconductors and insulators", "design": {"substrate": "BaPdS2", "film": "ZnCN2", "fit": 1}, "method": "One abrupt interface between two stoichiometric slabs in vacuum, at 0 K, with the film strained to the substrate. Indices are on the axes of each space group's standard setting. Each crystal was relaxed beforehand in r²SCAN+rVV10 in VASP. The learned potential PET-MAD ranked its faces and endings, and with D3 chose the arrangement, and but for magnetic metals and some other magnets set the film's thinning and inner displacements and each slab's far face, which DFT holds as they are. r²SCAN+rVV10 in our DFT code (PAW, 480 eV, dipole correction) relaxed up to 6 Å on each side of the interface, and the same atoms of each slab alone, for up to three pairs of endings. The values are those of the pair with the highest work of separation less the cost of its two cuts, which is the potential's less what the bare slabs gain in DFT. Band edges are those of the unstrained bulk crystals in HSE06, plus any spin–orbit shift from r²SCAN in VASP, lined up by the atoms' potentials in each slab's middle, and followed to the interface along any field there.", "check_against_measurements": {"summary": "The valence offsets were compared with published measurements on 103 pairs, whatever face was measured, and the conduction offsets on 40, many of them derived from measured gaps. They were 0.91 and 0.93 eV off (root mean square). Half of the valence offsets were within 0.38 eV, but 19 missed by over 1 eV, and the worst by 3.9 eV. Sorted afterwards, those with a face that is said to be made neutral by a partly filled plane, or with a warning of a field, did no better than predicting no change, and those with a gap of over 6 eV were about 1.2 eV off. The work and the dipole are unchecked. About a fifth of the library was added after this comparison: most of its magnets, ordered alloys and semimetals, every crystal of over 24 atoms, and those with Pr, Nd or a noble gas.", "properties": {"valence offset": {"bar": "missed, with a mean error in a change of 0.92 eV, against a bar of 0.35 and 1.76 for predicting no change", "least_change_taken_as_resolved": "0.95 eV"}, "conduction offset": {"bar": "missed, with a mean error in a change of 0.70 eV, against a bar of 0.35 and 1.42 for predicting no change", "least_change_taken_as_resolved": "0.95 eV"}}}, "known_limit": "Our DFT code often warns that a k-mesh, which is shifted off Γ, lacks the crystal's symmetry. For 107 bulk crystals with that warning, the HSE06 gaps were within 0.1 eV of VASP's. Its effect on the slabs is untested.", "warnings": ["Nothing tests how far the two crystals would react in time, or whether this interface could be grown. Other faces, endings or oxygen contents can give very different values."], "substrate": {"formula": "BaPdS2", "space_group": "Cmcm", "lattice_lengths_A": [6.777, 10.667, 5.605], "face": "(110)", "cells_in_the_ending": 1, "outer_planes_before_relaxing": "BaS, S at 1.2 Å, Pd₂ at 2.0 Å, S at 2.8 Å", "on_the_relaxed_bare_face": "each element's outermost atom lies at a depth of 0.0 Å for S, 0.2 Å for Ba and 1.9 Å for Pd", "hse06_gap_eV": 1.2, "r2scan_rvv10_gap_without_spin_orbit_coupling_eV": 0.33, "spin_orbit_coupling_included": true, "bare_ionisation_energy_eV": 4.14, "bare_electron_affinity_eV": 2.94}, "film": {"formula": "ZnCN2", "space_group": "I-42d", "lattice_lengths_A": [8.693, 8.693, 5.449], "face": "(110)", "cells_in_the_ending": 1, "outer_planes_before_relaxing": "N, ZnC at 0.5 Å, N₂ at 0.8 Å, ZnC at 1.1 Å", "on_the_relaxed_bare_face": "each element's outermost atom lies at a depth of 0.0 Å for N, 0.3 Å for C and 0.7 Å for Zn", "note": "The lattice lengths are the unstrained crystal's, and the bare levels the strained film's.", "hse06_gap_eV": 4.92, "r2scan_rvv10_gap_without_spin_orbit_coupling_eV": 3.79, "spin_orbit_coupling_included": true, "bare_ionisation_energy_eV": 7.31, "bare_electron_affinity_eV": 2.39}, "fit": "2 cells of ZnCN₂(110) on 2 of BaPdS₂(110), with [001] along [001], in 70.8 Å² and 160 atoms; the film is strained by +2.9% and +2.8% in the plane and −4.1% along its normal", "values": {"valence_offset_eV": -1.2, "conduction_offset_eV": 2.52, "work_of_separation_J_per_m2": 0.59, "shortest_distance_across_A": 2.47, "interface_dipole_eV": 1.97, "alignment": "straddling (type I), with the lower conduction edge in BaPdS₂ and the higher valence edge in BaPdS₂"}, "standard_errors": {}, "definitions": {"valence_offset_eV": "The film's valence edge less the substrate's.", "conduction_offset_eV": "The film's conduction edge less the substrate's.", "work_of_separation_J_per_m2": "The energy to part the interface into two relaxed slabs, with the film still strained.", "shortest_distance_across_A": "The shortest distance between an atom of the substrate and one of the film.", "interface_dipole_eV": "How far joining raises the film's levels against the substrate's, from where a common vacuum level puts them."}, "search": ["the learned potential PET-MAD, with D3's dispersion, relaxed 32 placings, and has a work of separation of 0.57 J/m² for this one", "BaPdS₂ ends, before relaxing and in one cell of its face, in BaS, S at 1.2 Å, Pd₂ at 2.0 Å, S at 2.8 Å", "ZnCN₂ ends, before relaxing and in one cell of its face, in N, ZnC at 0.5 Å, N₂ at 0.8 Å, ZnC at 1.1 Å"], "other_endings": [], "bonding": "shortest distance across 2.47 Å (Zn–S, the film's atom first); contacts within 1.17 times their covalent radii and 0.7 Å of both atoms' shortest: Zn–S 2.8 per nm² at 2.47–2.51 Å, C–Ba 1.4 per nm² at 2.81 Å, N–Ba 5.6 per nm² at 2.85–3.04 Å, Zn–Ba 1.4 per nm² at 3.29 Å", "structure": {"cell_A": [[5.605, 0.0, 0.0], [0.0, 12.637, 0.0], [0.0, 0.0, 53.76]], "symbols": "Ba S S Pd Pd S S Ba Ba S S Pd Pd S S Ba Ba S S Pd Pd S S Ba Ba S S Pd Pd S S Ba Ba S S Pd Pd S S Ba Ba S S Pd Pd S S Ba Ba S S Pd Pd S S Ba Ba S S Pd Pd S S Ba N C Zn N N Zn C N N C Zn N N Zn C N N C Zn N N Zn C N N C Zn N N Zn C N N C Zn N N Zn C N N C Zn N N Zn C N N C Zn N N Zn C N N C Zn N N Zn C N N C Zn N N Zn C N N C Zn N N Zn C N N C Zn N N Zn C N N C Zn N N Zn C N", "substrate_atoms": 64, "positions_from_the_learned_potential_A": [[4.21, 1.13, 7.56], [4.2, 4.35, 7.35], [1.4, 6.27, 8.38], [2.8, 4.51, 9.23], [0.01, 4.5, 9.23], [4.21, 2.8, 10.1], [1.4, 4.59, 11.18], [1.4, 1.38, 11.28], [4.2, 4.12, 12.99], [4.2, 0.94, 13.08], [1.4, 2.68, 14.18], [2.8, 0.95, 14.99], [0.0, 0.95, 14.99], [4.2, 5.54, 15.79], [1.4, 0.96, 16.9], [1.4, 4.1, 16.99], [4.2, 0.49, 18.71], [4.2, 3.63, 18.8], [1.4, 5.36, 19.9], [2.8, 3.63, 20.71], [0.0, 3.63, 20.71], [4.2, 1.9, 21.51], [1.4, 3.64, 22.62], [1.4, 0.46, 22.71], [4.2, 3.19, 24.44], [4.22, 6.3, 24.41], [1.38, 1.74, 25.6], [2.75, 0.02, 26.54], [5.55, 0.06, 26.5], [4.22, 4.68, 27.26], [1.26, 0.26, 28.45], [1.42, 3.47, 28.12], [4.21, 7.45, 7.56], [4.2, 10.67, 7.35], [1.4, 12.59, 8.38], [2.8, 10.83, 9.23], [0.01, 10.82, 9.23], [4.21, 9.11, 10.1], [1.4, 10.91, 11.18], [1.4, 7.7, 11.28], [4.2, 10.44, 12.99], [4.2, 7.26, 13.08], [1.4, 9.0, 14.18], [2.8, 7.27, 14.99], [0.0, 7.27, 14.99], [4.2, 11.86, 15.79], [1.4, 7.27, 16.9], [1.4, 10.42, 16.99], [4.2, 6.81, 18.71], [4.2, 9.95, 18.8], [1.4, 11.68, 19.9], [2.8, 9.95, 20.71], [0.0, 9.95, 20.71], [4.2, 8.22, 21.51], [1.4, 9.96, 22.62], [1.4, 6.78, 22.71], [4.22, 9.49, 24.45], [4.12, 12.62, 24.6], [1.42, 8.14, 25.56], [2.83, 6.4, 26.37], [0.02, 6.4, 26.37], [4.21, 10.95, 27.33], [1.42, 6.53, 28.22], [1.53, 9.72, 28.26], [3.42, 0.1, 46.41], [4.54, 12.39, 46.19], [0.19, 10.09, 45.61], [0.11, 11.99, 45.97], [4.26, 8.87, 45.78], [1.7, 0.48, 45.69], [3.1, 9.19, 45.51], [1.96, 9.42, 45.15], [1.96, 0.2, 43.62], [3.1, 0.47, 43.27], [1.72, 9.11, 43.15], [4.24, 0.81, 42.97], [0.04, 10.28, 43.04], [0.28, 12.32, 42.74], [4.52, 9.93, 42.67], [3.41, 9.65, 42.26], [0.57, 12.48, 40.74], [1.72, 12.25, 40.38], [3.11, 9.9, 40.26], [2.88, 11.94, 40.08], [1.46, 8.78, 39.98], [4.52, 0.43, 39.8], [0.31, 9.08, 39.68], [4.76, 9.32, 39.32], [4.77, 0.2, 37.79], [0.31, 0.44, 37.43], [4.51, 9.1, 37.31], [1.47, 0.75, 37.13], [2.87, 10.23, 37.03], [3.12, 12.26, 36.85], [1.71, 9.93, 36.73], [0.56, 9.69, 36.37], [3.38, 12.51, 34.82], [4.51, 12.25, 34.45], [0.28, 9.93, 34.41], [0.05, 11.91, 34.13], [4.25, 8.77, 34.13], [1.73, 0.33, 33.79], [3.11, 9.12, 33.85], [1.98, 9.42, 33.51], [2.05, 0.05, 31.78], [3.19, 0.32, 31.42], [1.72, 9.12, 31.55], [4.34, 0.67, 31.12], [0.15, 10.19, 30.79], [0.42, 12.24, 30.67], [4.54, 9.85, 30.72], [3.38, 9.57, 30.58], [0.62, 6.42, 46.41], [1.73, 6.07, 46.19], [2.99, 3.78, 45.61], [2.91, 5.67, 45.97], [1.45, 2.55, 45.78], [4.5, 6.8, 45.69], [0.3, 2.87, 45.51], [4.77, 3.11, 45.15], [4.77, 6.52, 43.62], [0.29, 6.79, 43.27], [4.52, 2.79, 43.15], [1.44, 7.12, 42.97], [2.84, 3.96, 43.04], [3.08, 6.0, 42.74], [1.71, 3.62, 42.67], [0.6, 3.33, 42.26], [3.37, 6.16, 40.74], [4.52, 5.93, 40.38], [0.3, 3.58, 40.26], [0.07, 5.62, 40.08], [4.27, 2.46, 39.98], [1.71, 6.74, 39.8], [3.11, 2.76, 39.68], [1.96, 3.0, 39.32], [1.97, 6.52, 37.79], [3.12, 6.76, 37.43], [1.71, 2.78, 37.31], [4.27, 7.07, 37.13], [0.06, 3.91, 37.03], [0.31, 5.94, 36.85], [4.51, 3.61, 36.73], [3.37, 3.37, 36.37], [0.64, 6.2, 34.84], [1.74, 5.9, 34.41], [3.08, 3.48, 34.39], [2.86, 5.56, 34.0], [1.47, 2.36, 34.05], [4.54, 6.78, 34.01], [0.31, 2.68, 33.82], [4.76, 2.94, 33.51], [4.79, 6.48, 31.98], [0.33, 6.74, 31.67], [4.49, 2.67, 31.51], [1.5, 7.07, 31.45], [2.92, 3.88, 31.19], [3.0, 5.8, 31.65], [1.73, 3.5, 31.06], [0.61, 3.19, 30.78]], "relaxed_positions_A": [[4.21, 1.13, 7.56], [4.2, 4.35, 7.35], [1.4, 6.27, 8.38], [2.8, 4.51, 9.23], [0.01, 4.5, 9.23], [4.21, 2.8, 10.1], [1.4, 4.59, 11.18], [1.4, 1.38, 11.28], [4.2, 4.12, 12.99], [4.2, 0.94, 13.08], [1.4, 2.68, 14.18], [2.8, 0.95, 14.99], [0.0, 0.95, 14.99], [4.2, 5.54, 15.79], [1.4, 0.96, 16.9], [1.4, 4.1, 16.99], [4.2, 0.49, 18.71], [4.2, 3.63, 18.8], [1.4, 5.36, 19.9], [2.8, 3.63, 20.71], [0.0, 3.63, 20.71], [4.2, 1.9, 21.51], [1.4, 3.64, 22.62], [1.4, 0.46, 22.71], [4.22, 3.19, 24.44], [4.49, 6.31, 24.58], [1.34, 1.71, 25.55], [2.69, -0.0, 26.48], [5.49, 0.07, 26.47], [4.43, 4.62, 27.32], [1.19, 0.23, 28.39], [1.59, 3.38, 28.1], [4.21, 7.45, 7.56], [4.2, 10.67, 7.35], [1.4, 12.59, 8.38], [2.8, 10.83, 9.23], [0.01, 10.82, 9.23], [4.21, 9.11, 10.1], [1.4, 10.91, 11.18], [1.4, 7.7, 11.28], [4.2, 10.44, 12.99], [4.2, 7.26, 13.08], [1.4, 9.0, 14.18], [2.8, 7.27, 14.99], [0.0, 7.27, 14.99], [4.2, 11.86, 15.79], [1.4, 7.27, 16.9], [1.4, 10.42, 16.99], [4.2, 6.81, 18.71], [4.2, 9.95, 18.8], [1.4, 11.68, 19.9], [2.8, 9.95, 20.71], [0.0, 9.95, 20.71], [4.2, 8.22, 21.51], [1.4, 9.96, 22.62], [1.4, 6.78, 22.71], [4.27, 9.5, 24.46], [4.07, 12.62, 24.57], [1.61, 8.04, 25.6], [3.07, 6.36, 26.47], [0.27, 6.31, 26.49], [4.15, 10.97, 27.32], [1.8, 6.52, 28.39], [1.43, 9.71, 28.2], [3.05, -0.04, 46.24], [4.16, 12.26, 46.02], [-0.19, 9.96, 45.44], [-0.26, 11.86, 45.8], [3.89, 8.74, 45.61], [1.32, 0.35, 45.52], [2.73, 9.05, 45.34], [1.59, 9.29, 44.98], [1.59, 0.07, 43.45], [2.72, 0.34, 43.1], [1.35, 8.97, 42.98], [3.87, 0.67, 42.8], [-0.34, 10.15, 42.87], [-0.09, 12.18, 42.57], [4.14, 9.8, 42.5], [3.03, 9.52, 42.09], [0.2, 12.35, 40.57], [1.35, 12.11, 40.21], [2.74, 9.77, 40.09], [2.5, 11.81, 39.91], [1.09, 8.65, 39.81], [4.14, 0.29, 39.63], [-0.06, 8.95, 39.51], [4.39, 9.19, 39.15], [4.4, 0.07, 37.62], [-0.06, 0.31, 37.26], [4.14, 8.97, 37.14], [1.1, 0.62, 36.96], [2.49, 10.1, 36.86], [2.74, 12.13, 36.68], [1.34, 9.79, 36.56], [0.19, 9.55, 36.2], [3.05, 12.39, 34.66], [4.18, 12.12, 34.28], [-0.07, 9.76, 34.22], [-0.29, 11.77, 33.95], [3.94, 8.58, 33.92], [1.39, 0.21, 33.64], [2.8, 8.98, 33.69], [1.67, 9.34, 33.39], [1.78, -0.0, 31.65], [2.91, 0.29, 31.28], [1.4, 9.1, 31.43], [4.04, 0.67, 30.95], [-0.13, 10.19, 30.68], [0.12, 12.24, 30.53], [4.26, 9.84, 30.62], [3.11, 9.53, 30.5], [0.25, 6.28, 46.24], [1.36, 5.94, 46.02], [2.62, 3.64, 45.44], [2.54, 5.54, 45.8], [1.08, 2.42, 45.61], [4.13, 6.67, 45.52], [-0.07, 2.73, 45.34], [4.39, 2.97, 44.98], [4.39, 6.39, 43.45], [-0.08, 6.66, 43.1], [4.15, 2.66, 42.98], [1.07, 6.99, 42.8], [2.47, 3.83, 42.87], [2.71, 5.87, 42.57], [1.34, 3.48, 42.5], [0.23, 3.2, 42.09], [3.0, 6.03, 40.57], [4.15, 5.8, 40.21], [-0.07, 3.45, 40.09], [-0.3, 5.49, 39.91], [3.9, 2.33, 39.81], [1.34, 6.61, 39.63], [2.74, 2.63, 39.51], [1.59, 2.87, 39.15], [1.6, 6.39, 37.62], [2.74, 6.62, 37.26], [1.34, 2.65, 37.14], [3.9, 6.93, 36.96], [-0.31, 3.78, 36.86], [-0.06, 5.81, 36.68], [4.14, 3.48, 36.56], [2.99, 3.23, 36.2], [0.19, 6.05, 34.64], [1.33, 5.77, 34.28], [2.71, 3.39, 34.21], [2.47, 5.42, 33.99], [1.1, 2.23, 33.89], [4.11, 6.54, 33.68], [-0.06, 2.57, 33.66], [4.4, 2.85, 33.34], [4.35, 6.42, 31.62], [-0.09, 6.73, 31.39], [4.17, 2.71, 31.32], [1.08, 7.09, 31.27], [2.63, 3.91, 30.91], [2.67, 5.95, 30.67], [1.43, 3.52, 30.9], [0.31, 3.2, 30.64]], "largest_force_eV_per_A": 0.02}, "run_times": ["structure search with the learned potential PET-MAD and D3 (160 atoms): 577 s on 16 vCPUs (AMD EPYC).", "r²SCAN+rVV10 potentials and edges of a bulk crystal in our DFT code, 2 runs (8 to 16 atoms): 9 to 10 s each on 16 vCPUs (AMD EPYC, Intel Xeon).", "HSE06 band edges of a bulk crystal in our DFT code, 2 runs (8 to 16 atoms): 12 to 15 s each on 16 vCPUs (AMD EPYC).", "r²SCAN+rVV10 relaxation of a slab in our DFT code, 4 runs (64 to 160 atoms): 53 to 1,777 s each on 16 vCPUs (AMD EPYC, Intel Xeon).", "r²SCAN+rVV10 single point of a slab in our DFT code, 3 runs (64 to 160 atoms): 38 to 209 s each on 16 vCPUs (Intel Xeon)."]}